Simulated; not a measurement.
{"material": "amorphous Ge₃₀Sb₉Se₃₁.₇Te₂₉.₃", "family": "chalcogenide glasses", "design": {"Ge": 30, "As": 0, "Sb": 9, "Si": 0, "Ga": 0, "chalcogens": {"Se": 52, "Te": 48}}, "nominal_atomic_percent": {"Ge": 30, "Sb": 9, "Se": 31.72, "Te": 29.28}, "method": "One small cell of this glass, which a learned potential quenched from the melt. r²SCAN-D3 in the DFT code relaxed the atoms without spin, in a cell whose volume the potential had set, and HSE06 was run on the result. A gap lies between a cell's highest filled and lowest empty levels at Γ. The gap without tail states leaves about four orbitals per hundred atoms out of each band. The formation energy is from the elements' crystals, with no correction. The quench is many orders of magnitude faster than any real melt's, and the glass has no hydrogen or pores, so a deposited film may be denser or lighter. This composition may crystallise or unmix when it is really melted. In tests r²SCAN-D3 lowered the potential's resting cells by 20 to 75 meV/atom, so the potential's structures are approximate.", "check_against_measurements": "None of these values has been checked against measurements.", "atoms_in_the_cell": {"Ge": 24, "Sb": 8, "Se": 25, "Te": 23}, "shows_crystalline_order": false, "formation_energy_ev_per_atom": -0.064, "r2scan_gap_ev": 0.803, "r2scan_gap_without_tail_states_ev": 1.272, "hse06_gap_ev": 1.112, "hse06_gap_without_tail_states_ev": 1.628, "relaxation": {"converged": true, "steps": 14, "energy_change_ev": -1.866, "largest_force_left_ev_per_angstrom": 0.051}, "structure_from_the_learned_potential": {"cubic_cell_side_angstrom": 13.669, "positions_angstrom": {"Ge": [[9.226, 3.986, 3.097], [5.214, 2.885, 9.32], [2.256, 6.026, 3.396], [5.435, 12.538, 0.892], [0.401, 11.739, 10.808], [11.536, 0.654, 10.768], [12.85, 10.92, 8.849], [12.166, 0.96, 8.387], [12.598, 12.593, 7.061], [9.692, 5.647, 6.046], [5.324, 12.83, 7.749], [3.864, 13.075, 11.145], [4.795, 11.005, 4.35], [11.598, 7.639, 8.286], [5.965, 1.698, 5.484], [1.986, 3.138, 10.426], [2.246, 6.552, 12.673], [4.242, 9.498, 13.627], [13.571, 4.795, 6.194], [5.028, 4.449, 2.559], [12.062, 9.103, 12.004], [11.071, 0.813, 4.543], [0.319, 2.638, 8.526], [10.428, 2.474, 0.056]], "Sb": [[12.379, 5.864, 0.606], [9.189, 0.055, 0.236], [12.284, 7.816, 3.948], [1.153, 10.33, 5.168], [8.978, 5.862, 10.01], [8.317, 1.342, 8.497], [5.645, 6.326, 11.172], [7.172, 9.879, 10.978]], "Se": [[9.541, 13.164, 11.326], [12.913, 4.847, 8.479], [4.534, 6.607, 3.67], [1.07, 2.739, 6.229], [10.497, 8.153, 5.953], [12.815, 10.357, 3.522], [10.438, 2.177, 7.262], [2.925, 10.139, 3.183], [7.174, 6.785, 8.263], [12.042, 6.737, 11.82], [7.997, 5.661, 4.206], [6.001, 12.65, 10.083], [7.35, 13.377, 6.55], [0.871, 12.865, 5.725], [9.115, 4.368, 0.74], [2.347, 12.269, 9.535], [6.53, 10.448, 0.464], [4.23, 10.983, 6.711], [13.392, 13.604, 12.111], [5.087, 13.121, 3.223], [0.669, 9.845, 12.226], [8.055, 7.467, 11.963], [3.34, 12.123, 13.368], [3.723, 1.767, 11.544], [1.389, 6.588, 5.59]], "Te": [[8.628, 1.474, 3.46], [7.447, 9.303, 8.163], [1.134, 4.113, 12.721], [12.641, 2.276, 1.465], [6.911, 9.439, 4.282], [11.22, 3.19, 11.347], [6.562, 0.94, 13.457], [11.648, 4.525, 4.327], [0.406, 8.769, 8.13], [7.03, 3.552, 7.208], [2.451, 3.553, 2.76], [12.199, 13.38, 2.292], [3.851, 1.253, 7.335], [10.637, 9.892, 9.827], [1.014, 7.436, 1.422], [7.326, 3.816, 11.195], [8.608, 11.239, 3.215], [10.29, 7.748, 1.793], [4.699, 6.139, 0.18], [10.461, 12.086, 5.658], [3.458, 4.973, 9.22], [4.399, 9.113, 10.874], [10.768, 10.074, 0.378]]}}, "structure_relaxed_by_dft": {"cubic_cell_side_angstrom": 13.669, "positions_angstrom": {"Ge": [[9.208, 3.886, 3.212], [5.22, 2.59, 8.989], [2.111, 6.118, 3.504], [5.577, 12.191, 0.739], [0.359, 11.864, 11.098], [11.851, 0.883, 10.944], [12.912, 11.043, 9.071], [12.436, 1.188, 8.579], [12.708, 12.741, 7.304], [9.67, 5.706, 6.052], [5.056, 12.854, 7.49], [3.876, 13.141, 11.051], [4.75, 10.855, 4.139], [11.715, 7.692, 8.275], [6.218, 1.522, 5.109], [2.094, 3.172, 10.588], [2.227, 6.56, 12.713], [3.892, 9.379, 13.282], [13.447, 5.169, 6.459], [4.824, 4.47, 2.46], [11.713, 9.241, 12.295], [11.163, 0.801, 4.754], [0.53, 2.918, 8.627], [10.333, 2.378, 0.227]], "Sb": [[12.489, 5.791, 0.373], [9.456, 13.41, 0.211], [12.159, 7.782, 3.934], [1.047, 10.368, 5.17], [8.959, 5.997, 9.386], [8.476, 1.588, 8.648], [5.612, 6.185, 10.919], [7.201, 9.764, 10.754]], "Se": [[10.022, 13.082, 11.315], [13.354, 5.117, 8.975], [4.392, 6.668, 3.478], [1.27, 3.216, 6.374], [10.481, 8.189, 5.919], [12.705, 10.291, 3.48], [10.655, 2.527, 7.664], [2.695, 10.247, 3.1], [6.852, 6.791, 7.992], [12.313, 6.906, 11.765], [7.878, 5.537, 4.253], [5.872, 12.647, 9.813], [7.154, 13.271, 6.44], [0.794, 12.96, 5.738], [8.891, 4.172, 0.833], [2.247, 12.22, 9.657], [6.226, 9.95, 0.367], [4.084, 10.888, 6.477], [0.029, 0.238, 12.28], [5.266, 12.922, 3.004], [0.416, 10.052, 12.574], [8.31, 7.504, 11.543], [3.429, 12.097, 13.199], [3.796, 1.767, 11.684], [1.36, 7.003, 5.568]], "Te": [[8.654, 1.317, 3.614], [7.495, 9.254, 7.935], [1.319, 4.009, 12.994], [12.469, 2.235, 1.715], [6.832, 9.224, 4.044], [11.202, 3.266, 11.622], [6.773, 0.556, 13.351], [11.501, 4.459, 4.395], [0.505, 8.885, 8.473], [7.072, 3.376, 6.978], [2.215, 3.623, 2.902], [12.118, 13.284, 2.449], [3.551, 1.236, 7.193], [10.696, 9.872, 9.715], [0.987, 7.446, 1.405], [7.66, 3.778, 10.661], [8.855, 10.9, 3.452], [10.285, 7.524, 1.693], [4.759, 6.177, 13.668], [10.448, 12.278, 6.252], [3.62, 4.869, 9.199], [4.463, 8.971, 10.571], [9.894, 10.205, 0.86]]}}, "run_times": ["a learned potential's quench at 0.5 K/ps in LAMMPS, 4 melts to a run, 4 runs (400 atoms): 5,819 to 9,123 s each on 4 vCPUs (AMD EPYC).", "a learned potential's quench of 6 small cells in LAMMPS (83 atoms): 217 s on 4 vCPUs (AMD EPYC).", "r²SCAN-D3 relaxation, 6 runs (77 to 83 atoms): 129 to 403 s each on 16 vCPUs (AMD EPYC, Intel Xeon).", "r²SCAN-D3 single point, 6 runs (77 to 83 atoms): 10 to 34 s each on 16 vCPUs (AMD EPYC, Intel Xeon).", "HSE06 single point, 6 runs (77 to 83 atoms): 33 to 64 s each on 16 vCPUs (AMD EPYC, Intel Xeon)."]}